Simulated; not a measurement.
{"material": "Pm-3m AuZn(100) on R-3 ZnPdF₆(12-32)", "family": "metals on semiconductors and insulators", "design": {"substrate": "ZnPdF6", "film": "AuZn", "fit": 1}, "method": "One abrupt interface between two stoichiometric slabs in vacuum, at 0 K, with the film strained to the substrate. Indices are on the axes of each space group's standard setting. Each crystal was relaxed beforehand in r²SCAN+rVV10 in VASP. The learned potential PET-MAD ranked its faces and endings, and with D3 chose the arrangement, and but for magnetic metals and some other magnets set the film's thinning and inner displacements and each slab's far face, which DFT holds as they are. r²SCAN+rVV10 in our DFT code (PAW, 480 eV, dipole correction) relaxed up to 6 Å on each side of the interface, and the same atoms of each slab alone, for up to three pairs of endings. The values are those of the pair with the highest work of separation less the cost of its two cuts, which is the potential's less what the bare slabs gain in DFT. Band edges are those of the unstrained bulk crystals in HSE06, plus any spin–orbit shift from r²SCAN in VASP, lined up by the atoms' potentials in each slab's middle, and followed to the interface along any field there.", "check_against_measurements": {"summary": "The barriers were compared with published measurements on 249 pairs, whatever face was measured and with a pair's two barriers related by its measured gap, and were 0.45 eV off for electrons and 0.53 for holes (root mean square), with the largest misses on wide gaps. Their differences between two substrates under one metal beat predicting none, though for electrons only narrowly without the gaps of over 5 eV, but those between two metals on one substrate didn't: they were 0.44 eV off against 0.38, though 70% of those measured at 0.2 eV or more had the right sign. The works were compared with those of 62 pairs, mostly from liquid drops on ceramics or glass and then raised by 28% (the median by which the solid metals' calculated surface energies exceed their liquids' measured surface tensions), and were 0.76 J/m² too high on average, most of all on nitrides, SiC and diamond, and their differences were worse than predicting none (1.04 against 0.54 J/m²). The dipole is unchecked. Where two metals' barriers were calculated to differ by 0.65 eV or more, the measured difference was typically a third of that, so a ranking of metals is the calculation's, and may not hold in real contacts. The 25 electron barriers that were calculated at 0.6 eV or less, with 1.5 eV or more for holes, were 0.5 eV too low on average. About a fifth of the library was added after this comparison: most of its magnets, ordered alloys and semimetals, every crystal of over 24 atoms, and those with Pr, Nd or a noble gas. Eleven electron barriers with those metals, seven of them Cr's, were then 0.77 eV off, or 0.43 without Cr on BN, which was 2.2 eV too low. Three more were stopped unfinished.", "properties": {"electron barrier": {"bar": "missed, with an error in a change of substrate of 0.63 eV, against a bar of 0.40 and 1.31 for predicting no change", "least_change_taken_as_resolved": "0.65 eV"}, "hole barrier": {"bar": "missed, with an error in a change of substrate of 0.80 eV, against a bar of 0.40 and 1.71 for predicting no change", "least_change_taken_as_resolved": "0.8 eV"}}, "failed": {"a barrier's change between two metals on one substrate": "an error of 0.44 eV, against a bar of 0.40 and 0.38 for predicting no change", "work of separation": "an error in a change of 1.04 J/m², against a bar of 0.45 and 0.54 for predicting no change"}}, "known_limit": "Against measurements of liquid metals on crystals with a gap, this method's works of separation did worse than predicting no change. They are those of ideal, clean faces, and can be many times the measured ones, above all on diamond, SiC and nitrides. Our DFT code often warns that a k-mesh, which is shifted off Γ, lacks the crystal's symmetry. For 107 bulk crystals with that warning, the HSE06 gaps were within 0.1 eV of VASP's. Its effect on the slabs is untested.", "warnings": ["Nothing tests how far the two crystals would react in time, or whether this interface could be grown. Other faces, endings or oxygen contents can give very different values."], "caution": "Some of these results are doubtful; see the notes after them.", "substrate": {"formula": "ZnPdF6", "space_group": "R-3", "lattice_lengths_A": [4.864, 4.864, 13.649], "face": "(12-32)", "cells_in_the_ending": 1, "outer_planes_before_relaxing": "F₂, F at 0.5 Å, ZnPdF at 1.4 Å, F at 1.6 Å (the cut goes through a plane of F₂, and leaves it partly filled, with F)", "on_the_relaxed_bare_face": "each element's outermost atom lies at a depth of 0.0 Å for F, 1.3 Å for Pd and 1.6 Å for Zn", "hse06_gap_eV": 3.9, "r2scan_rvv10_gap_without_spin_orbit_coupling_eV": 2.19, "spin_orbit_coupling_included": true, "bare_ionisation_energy_eV": 11.09, "bare_electron_affinity_eV": 7.19}, "film": {"formula": "AuZn", "space_group": "Pm-3m", "lattice_lengths_A": [3.14, 3.14, 3.14], "face": "(100)", "cells_in_the_ending": 1, "outer_planes_before_relaxing": "Zn, Au at 1.6 Å", "on_the_relaxed_bare_face": "each element's outermost atom lies at a depth of 0.0 Å for Zn and 0.7 Å for Au", "note": "The lattice lengths are the unstrained crystal's, and the bare levels the strained film's.", "bare_work_function_eV": 4.36}, "fit": "6 cells of AuZn(100) on 1 of ZnPdF₆(12-32), with [01-2] along [2-201], in 60.1 Å² and 144 atoms; the film is strained by +3.6% and −1.9% in the plane and −0.9% along its normal", "values": {"electron_barrier_eV": 0.57, "hole_barrier_eV": 3.33, "work_of_separation_J_per_m2": 3.43, "shortest_distance_across_A": 1.87, "interface_dipole_eV": -3.4}, "standard_errors": {}, "definitions": {"electron_barrier_eV": "The substrate's conduction edge less the Fermi level.", "hole_barrier_eV": "The Fermi level less the substrate's valence edge.", "work_of_separation_J_per_m2": "The energy to part the interface into two relaxed slabs, with the film still strained.", "shortest_distance_across_A": "The shortest distance between an atom of the substrate and one of the film.", "interface_dipole_eV": "How far joining raises the film's levels against the substrate's, from where a common vacuum level puts them."}, "search": ["the learned potential PET-MAD, with D3's dispersion, relaxed 32 placings of 2 pairs of endings, and has a work of separation of 3.78 J/m² for this one", "ZnPdF₆ ends, before relaxing and in one cell of its face, in F₂, F at 0.5 Å, ZnPdF at 1.4 Å, F at 1.6 Å (the cut goes through a plane of F₂, and leaves it partly filled, with F)", "AuZn ends, before relaxing and in one cell of its face, in Zn, Au at 1.6 Å"], "other_endings": [], "bonding": "shortest distance across 1.87 Å (Zn–F, the film's atom first); contacts within 1.17 times their covalent radii and 0.7 Å of both atoms' shortest: Zn–F 20.0 per nm² at 1.87–2.04 Å, Zn–Pd 1.7 per nm² at 2.67 Å", "structure": {"cell_A": [[7.228, 0.0, 0.0], [2.592, 8.318, 0.0], [0.0, 0.0, 44.8]], "symbols": "F F F Zn Pd F F F F F F Zn Pd F F F F F F Zn Pd F F F F F F Zn Pd F F F F F F Zn Pd F F F F F F Zn Pd F F F F F F Zn Pd F F F F F F Zn Pd F F F F F F Zn Pd F F F F F F Zn Pd F F F F F F Zn Pd F F F F F F Zn Pd F F F Au Zn Au Zn Au Zn Au Zn Au Zn Au Zn Au Zn Au Zn Au Zn Au Zn Au Zn Au Zn Au Zn Au Zn Au Zn Au Zn Au Zn Au Zn Au Zn Au Zn Au Zn Au Zn Au Zn Au Zn", "substrate_atoms": 96, "positions_from_the_learned_potential_A": [[2.36, 7.28, 6.91], [2.71, 4.64, 6.98], [7.51, 5.69, 7.6], [5.9, 6.2, 8.56], [2.14, 5.93, 8.17], [3.2, 2.37, 8.55], [6.15, 8.08, 8.33], [4.0, 6.15, 8.74], [1.12, 0.74, 9.02], [8.7, 7.31, 9.43], [1.88, 4.56, 9.55], [6.59, 0.81, 9.9], [2.91, 0.96, 9.72], [6.6, 5.48, 10.18], [6.84, 2.77, 10.05], [4.71, 1.13, 10.39], [4.45, 3.93, 10.6], [2.25, 2.13, 11.07], [5.26, 7.72, 10.93], [2.58, 4.09, 11.33], [6.2, 4.04, 11.38], [7.28, 0.41, 11.69], [2.96, 6.03, 11.65], [7.97, 4.21, 12.13], [7.72, 7.12, 12.15], [5.54, 5.34, 12.62], [5.84, 2.61, 12.59], [5.85, 7.32, 12.85], [9.48, 7.3, 12.91], [3.27, 3.63, 13.18], [3.62, 0.93, 13.21], [4.01, 7.51, 13.63], [1.17, 2.01, 13.71], [6.2, 0.28, 14.13], [1.91, 5.89, 14.16], [6.55, 2.23, 14.44], [2.93, 2.23, 14.44], [6.55, 6.88, 14.73], [6.9, 4.18, 14.76], [4.7, 2.44, 15.18], [4.44, 5.26, 15.26], [2.24, 3.52, 15.68], [2.59, 0.82, 15.71], [2.59, 5.47, 16.0], [6.21, 5.47, 16.0], [7.23, 1.81, 16.28], [2.94, 7.42, 16.31], [7.97, 5.69, 16.73], [5.13, 0.19, 16.81], [5.52, 6.77, 17.23], [5.86, 4.07, 17.26], [3.27, 0.4, 17.55], [6.89, 0.4, 17.55], [3.27, 5.06, 17.83], [3.62, 2.35, 17.86], [1.42, 0.62, 18.28], [1.17, 3.44, 18.36], [6.2, 1.7, 18.78], [9.14, 7.31, 18.81], [6.55, 3.65, 19.1], [2.93, 3.65, 19.1], [6.55, 8.3, 19.38], [6.9, 5.6, 19.41], [4.7, 3.86, 19.83], [4.44, 6.68, 19.91], [2.24, 4.95, 20.33], [2.59, 2.24, 20.36], [2.62, 6.82, 20.56], [6.17, 6.94, 20.65], [6.9, 3.3, 21.28], [0.41, 0.26, 21.08], [7.97, 7.0, 21.45], [5.23, 1.13, 22.06], [5.54, 8.28, 21.92], [5.63, 5.79, 22.09], [3.38, 1.9, 22.14], [7.03, 1.71, 22.46], [2.82, 6.18, 22.74], [4.19, 3.6, 22.48], [1.59, 2.27, 22.98], [7.78, 5.08, 23.47], [6.39, 2.98, 24.45], [7.01, 0.25, 23.85], [5.94, 4.17, 22.99], [2.41, 4.77, 24.09], [3.71, 1.79, 24.35], [6.69, 7.41, 24.38], [4.27, 4.68, 24.88], [8.85, 6.74, 25.76], [6.59, 5.13, 26.06], [1.76, 3.75, 25.72], [8.34, 7.16, 23.42], [2.74, 0.31, 25.06], [5.76, 1.08, 26.25], [1.16, 1.35, 25.85], [4.26, 7.14, 25.87], [5.93, 6.66, 37.89], [3.98, 0.42, 36.5], [5.94, 6.66, 34.86], [3.99, 0.43, 33.33], [5.97, 6.71, 31.82], [4.04, 0.59, 30.2], [5.91, 6.84, 28.73], [4.11, 0.68, 27.31], [8.77, 8.04, 37.89], [6.83, 1.81, 36.5], [8.78, 8.05, 34.86], [6.83, 1.81, 33.33], [8.75, 8.04, 31.82], [6.66, 1.83, 30.16], [8.85, 7.91, 28.92], [6.96, 2.96, 26.23], [1.79, 1.11, 37.89], [2.44, 3.19, 36.5], [1.8, 1.12, 34.86], [2.44, 3.2, 33.33], [1.77, 1.13, 31.79], [2.59, 3.13, 30.23], [1.71, 0.99, 28.77], [2.69, 3.03, 27.29], [4.63, 2.5, 37.89], [5.28, 4.58, 36.5], [4.64, 2.5, 34.86], [5.28, 4.59, 33.33], [4.65, 2.55, 31.8], [5.32, 4.68, 30.25], [5.04, 3.05, 28.24], [4.72, 5.31, 26.67], [7.47, 3.89, 37.89], [8.12, 5.97, 36.5], [7.48, 3.89, 34.86], [8.13, 5.97, 33.33], [7.48, 3.81, 31.78], [8.02, 5.84, 30.26], [7.74, 3.68, 28.69], [7.96, 5.93, 27.28], [3.08, 5.27, 37.89], [3.74, 7.35, 36.5], [3.09, 5.28, 34.86], [3.74, 7.36, 33.33], [3.05, 5.26, 31.79], [3.79, 7.29, 30.33], [3.08, 5.31, 28.7], [2.68, 8.15, 26.62]], "relaxed_positions_A": [[2.36, 7.28, 6.91], [2.71, 4.64, 6.98], [7.51, 5.69, 7.6], [5.9, 6.2, 8.56], [2.14, 5.93, 8.17], [3.2, 2.37, 8.55], [6.15, 8.08, 8.33], [4.0, 6.15, 8.74], [1.12, 0.74, 9.02], [8.7, 7.31, 9.43], [1.88, 4.56, 9.55], [6.59, 0.81, 9.9], [2.91, 0.96, 9.72], [6.6, 5.48, 10.18], [6.84, 2.77, 10.05], [4.71, 1.13, 10.39], [4.45, 3.93, 10.6], [2.25, 2.13, 11.07], [5.26, 7.72, 10.93], [2.58, 4.09, 11.33], [6.2, 4.04, 11.38], [7.28, 0.41, 11.69], [2.96, 6.03, 11.65], [7.97, 4.21, 12.13], [7.72, 7.12, 12.15], [5.54, 5.34, 12.62], [5.84, 2.61, 12.59], [5.85, 7.32, 12.85], [9.48, 7.3, 12.91], [3.27, 3.63, 13.18], [3.62, 0.93, 13.21], [4.01, 7.51, 13.63], [1.17, 2.01, 13.71], [6.2, 0.28, 14.13], [1.91, 5.89, 14.16], [6.55, 2.23, 14.44], [2.93, 2.23, 14.44], [6.55, 6.88, 14.73], [6.9, 4.18, 14.76], [4.7, 2.44, 15.18], [4.44, 5.26, 15.26], [2.24, 3.52, 15.68], [2.59, 0.82, 15.71], [2.59, 5.47, 16.0], [6.21, 5.47, 16.0], [7.23, 1.81, 16.28], [2.94, 7.42, 16.31], [7.97, 5.69, 16.73], [5.13, 0.19, 16.81], [5.52, 6.77, 17.23], [5.86, 4.07, 17.26], [3.27, 0.4, 17.55], [6.89, 0.4, 17.55], [3.27, 5.06, 17.83], [3.62, 2.35, 17.86], [1.42, 0.62, 18.28], [1.17, 3.44, 18.36], [6.2, 1.7, 18.78], [9.14, 7.31, 18.81], [6.55, 3.65, 19.1], [2.93, 3.65, 19.1], [6.55, 8.3, 19.38], [6.9, 5.6, 19.41], [4.7, 3.86, 19.83], [4.44, 6.68, 19.91], [2.24, 4.95, 20.33], [2.59, 2.24, 20.36], [2.64, 6.82, 20.62], [6.18, 6.95, 20.66], [6.9, 3.34, 21.2], [0.44, 0.28, 20.98], [8.0, 7.02, 21.48], [5.25, 1.15, 22.05], [5.54, 8.31, 21.92], [5.63, 5.78, 22.07], [3.41, 1.91, 22.18], [7.06, 1.73, 22.45], [2.87, 6.19, 22.7], [4.2, 3.63, 22.44], [1.61, 2.31, 22.96], [7.8, 5.13, 23.43], [6.41, 3.04, 24.46], [7.06, 0.26, 23.86], [5.96, 4.17, 22.98], [2.42, 4.79, 24.07], [3.73, 1.81, 24.32], [6.68, 7.43, 24.33], [4.26, 4.68, 24.85], [8.84, 6.75, 25.72], [6.57, 5.19, 26.1], [1.73, 3.82, 25.71], [8.37, 7.19, 23.45], [2.76, 0.33, 25.06], [5.78, 1.09, 26.17], [1.22, 1.41, 25.85], [4.28, 7.16, 25.87], [5.93, 6.64, 37.91], [3.99, 0.41, 36.52], [5.94, 6.65, 34.87], [4.0, 0.41, 33.35], [5.98, 6.7, 31.83], [4.03, 0.58, 30.22], [5.94, 6.87, 28.75], [4.14, 0.73, 27.31], [8.77, 8.03, 37.91], [6.83, 1.79, 36.52], [8.78, 8.03, 34.87], [6.84, 1.8, 33.35], [8.8, 8.01, 31.8], [6.59, 1.81, 30.11], [8.82, 7.9, 28.88], [6.87, 3.0, 26.28], [1.8, 1.1, 37.91], [2.45, 3.18, 36.52], [1.81, 1.1, 34.87], [2.45, 3.18, 33.35], [1.79, 1.12, 31.79], [2.61, 3.12, 30.18], [1.66, 0.99, 28.8], [2.64, 2.97, 27.23], [4.64, 2.48, 37.91], [5.29, 4.56, 36.52], [4.65, 2.49, 34.87], [5.29, 4.57, 33.35], [4.64, 2.58, 31.78], [5.38, 4.68, 30.21], [4.98, 3.09, 28.19], [4.68, 5.33, 26.66], [7.48, 3.87, 37.91], [8.13, 5.95, 36.52], [7.49, 3.87, 34.87], [8.13, 5.96, 33.35], [7.5, 3.76, 31.77], [8.03, 5.82, 30.25], [7.72, 3.67, 28.69], [8.01, 5.89, 27.27], [3.09, 5.26, 37.91], [3.74, 7.34, 36.52], [3.1, 5.26, 34.87], [3.75, 7.34, 33.35], [3.03, 5.24, 31.76], [3.79, 7.28, 30.32], [3.07, 5.31, 28.69], [2.67, 8.2, 26.57]], "largest_force_eV_per_A": 0.028}, "notes_on_the_results": {"warnings": ["ZnPdF₆'s bare levels, and so the dipole, are those of its partly filled plane, and may be far from a real surface's. So may the line-up, where the crystals hardly bond.", "The joined cell has rearranged, moving an atom of F in ZnPdF₆ by 3.3 Å and an atom of Zn in AuZn by 1.5 Å, and another search could end elsewhere.", "The crystals have begun to react or mix, and the values include that. These atoms have lost at least half of their shortest bonds to their own crystal, and are bonded to the other: 3 F of ZnPdF₆ (from Zn to Zn), 1 F of ZnPdF₆ (from Pd to Zn) and 2 Zn of AuZn (from Au to F).", "Alone, the slab of AuZn has rearranged, moving an atom of Au by 1.7 Å. Its bare levels are that slab's, and the work is measured against it."]}, "run_times": ["structure search with the learned potential PET-MAD and D3 (144 atoms): 830 s on 16 vCPUs (AMD EPYC).", "r²SCAN+rVV10 potentials and edges of a bulk crystal in our DFT code (8 atoms): 8 s on 16 vCPUs (AMD EPYC).", "HSE06 band edges of a bulk crystal in our DFT code (8 atoms): 15 s on 16 vCPUs (AMD EPYC).", "r²SCAN+rVV10 relaxation of a slab in our DFT code, 3 runs (48 to 144 atoms): 80 to 585 s each on 16 vCPUs (Intel Xeon).", "r²SCAN+rVV10 single point of a slab in our DFT code, 3 runs (48 to 144 atoms): 107 to 985 s each on 16 vCPUs (Intel Xeon)."]}